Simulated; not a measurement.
{"formula": "Pu4O4S3", "space_group": "Pbam", "property": "a calculation that gave no result", "of": {"calculation": "relaxation and ground state"}, "method": {"name": "r²SCAN", "program": "dft"}, "structure": {"left_out_as_possibly_compressed": true, "relaxed_in": null, "starting_structure": "a guess, made by putting other elements into another crystal's structure, and relaxing or resizing it with learned potentials"}, "notes_on_the_results": {"notes": ["It was stopped before it finished."]}, "run_times": {"relaxation_and_ground_state": ["The learned potential PET-OMat, first guess at the structure, which DFT may not use (22 atoms): 15 s on 4 vCPUs (Intel Xeon).", "r²SCAN single point (22 atoms, 24 k-points, spin-polarised): 6.9 min on 4 vCPUs (Intel Xeon).", "r²SCAN single point, 61 runs (spin-polarised): from 66 s (22 atoms, 112 k-points, light settings) to 1.7 h (44 atoms, 75 k-points, light settings) on 16 vCPUs, summing to 9.1 h.", "r²SCAN single point, 6 runs (44 atoms, spin-polarised): from 32 min (75 k-points, light settings) to 2.1 h (120 k-points) on 32 vCPUs (Intel Xeon), summing to 7.1 h.", "r²SCAN relaxation, 2 runs (spin-polarised): 16 min (22 atoms, 112 k-points, 9 steps) and 65 min (44 atoms, 60 k-points, 13 steps) on 16 vCPUs (Intel Xeon).", "r²SCAN relaxation, 2 runs (44 atoms, 60 k-points, spin-polarised): 2.0 h (13 steps) and 4.9 h (14 steps) on 32 vCPUs (Intel Xeon).", "r²SCAN single point, with its SCF unconverged, 6 runs (44 atoms, spin-polarised): from 14 min (75 k-points, light settings) to 22 min (120 k-points) on 16 vCPUs (Intel Xeon), summing to 1.8 h.", "r²SCAN relaxation, with its SCF unconverged, 4 runs (44 atoms, spin-polarised): from 4.3 min to 15 min (both of those: 75 k-points) on 16 vCPUs, summing to 42 min.", "r²SCAN relaxation, unfinished, 2 runs (44 atoms, 75 k-points, spin-polarised): 5.0 h each on 32 vCPUs (Intel Xeon).", "Together these used 976 vCPU-hours."]}}